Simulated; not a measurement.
{"material": "Pm-3m TiRu(111) on P-3m1 GeSb₄Te₇(0001)", "family": "metals on semiconductors and insulators", "design": {"substrate": "GeSb4Te7", "film": "TiRu", "fit": 1}, "method": "Our DFT code. r²SCAN+rVV10 with PAW at 480 eV and a dipole correction, on two stoichiometric slabs that meet at one interface, in vacuum. A metal's slab is about 12 Å thick, and another's about 18 to 22 Å, or less in the densest crystals. The learned potential PET-MAD, with D3, thins the strained film, relaxes each slab's far face, and searches the placings of a few stored endings. It moves a magnetic metal, and some other magnets, only as a whole, and those thin as a usual metal does. For up to three pairs of endings, DFT then relaxes up to 6 Å on each side of the interface, with the rest of the film rigid, and the same atoms of each slab alone. The values are those of the pair with the highest work of separation less the cost of its two cuts, which is the potential's less what the bare slabs gain in DFT. Band edges are the unstrained bulk crystals' in HSE06, plus spin–orbit shifts from r²SCAN in VASP where an element is as heavy as Cu (in a magnet, only with Se, Br, Te or I). They are lined up by the atoms' potentials in each slab's middle, and followed to the interface along any field there. Where a metal's carriers enter r²SCAN's own bands, they are read just behind the relaxed atoms. The crystals were relaxed once beforehand in VASP's r²SCAN+rVV10, and PET-MAD ranked their faces.", "check_against_measurements": {"summary": "The barriers were compared with published measurements on 249 pairs, whatever face was measured and with a pair's two barriers related by its measured gap, and were 0.45 eV off for electrons and 0.53 for holes (root mean square), with the largest misses on wide gaps. Their differences between two substrates under one metal beat predicting none, though for electrons only narrowly without the gaps of over 5 eV, but those between two metals on one substrate didn't: they were 0.44 eV off against 0.38, though 70% of those measured at 0.2 eV or more had the right sign. The works were compared with those of 62 pairs, mostly from liquid drops on ceramics or glass and then raised by 28% (the median by which the solid metals' calculated surface energies exceed their liquids' measured surface tensions), and were 0.76 J/m² too high on average, most of all on nitrides, SiC and diamond, and their differences were worse than predicting none (1.04 against 0.54 J/m²). The dipole is unchecked. Where two metals' barriers were calculated to differ by 0.65 eV or more, the measured difference was typically a third of that, so a ranking of metals is the calculation's, and may not hold in real contacts. The 25 electron barriers that were calculated at 0.6 eV or less, with 1.5 eV or more for holes, were 0.5 eV too low on average. About a fifth of the library was added after this comparison: most of its magnets, ordered alloys and semimetals, every crystal of over 24 atoms, and those with Pr, Nd or a noble gas. Eleven electron barriers with those metals, seven of them Cr's, were then 0.77 eV off, or 0.43 without Cr on BN, which was 2.2 eV too low. Three more were stopped unfinished.", "properties": {"electron barrier": {"bar": "missed, with an error in a change of substrate of 0.63 eV, against a bar of 0.40 and 1.31 for predicting no change", "least_change_taken_as_resolved": "0.65 eV"}, "hole barrier": {"bar": "missed, with an error in a change of substrate of 0.80 eV, against a bar of 0.40 and 1.71 for predicting no change", "least_change_taken_as_resolved": "0.8 eV"}}, "failed": {"a barrier's change between two metals on one substrate": "an error of 0.44 eV, against a bar of 0.40 and 0.38 for predicting no change", "work of separation": "an error in a change of 1.04 J/m², against a bar of 0.45 and 0.54 for predicting no change"}}, "known_limit": "Against measurements of liquid metals on crystals with a gap, this method's works of separation did worse than predicting no change. They are those of ideal, clean faces, and can be many times the measured ones, above all on diamond, SiC and nitrides.", "no_result": "The band edges of bulk GeSb₄Te₇ couldn't be calculated, so no DFT was run on the interface. The electrons did not reach self-consistency.", "run_times": ["structure search with the learned potential PET-MAD and D3 (26 atoms): 112 s on 16 vCPUs (AMD EPYC).", "r²SCAN+rVV10 potentials and edges of a bulk crystal in our DFT code (12 atoms): 17 s on 16 vCPUs (AMD EPYC).", "HSE06 band edges of a bulk crystal in our DFT code (12 atoms): 36 s on 16 vCPUs (AMD EPYC).", "a step, with no result: 393 s on 16 vCPUs (AMD EPYC)."]}